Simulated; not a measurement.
{"property": "how strain changes a point defect's energies", "host": "germanium", "formula": "Ge", "defect": "Cd on a site of Ge", "symbol": "Cd_Ge", "method": "Plane-wave PAW DFT, in a supercell of 256 sites with one k-point away from Γ, Gaussian smearing of 0.01 eV and no symmetry, at 0 K and without vibrations, dispersion or spin–orbit coupling. Each charge starts from its own lowest site, structure and spin, which a search of many sites, rebonded shapes and random moves had found in r²SCAN and HSE06, without strain. HSE06 relaxed the atoms to 0.005 eV/Å without strain, and to 0.01 at each strain of the series. DD-r²SCAN and r²SCAN each moved the atoms again, without strain. Each method has its own lattice and elastic constants, and its cutoff's middle is 390 eV in HSE06, 450 eV in DD-r²SCAN and 450 eV in r²SCAN. DD-r²SCAN is a dielectric-dependent global hybrid on r²SCAN, whose 5.8% of exact exchange is the inverse of r²SCAN's optical permittivity. Each relaxed cell was searched for lower electronic states, with an open shell's net spin held. A strained one starts from the unstrained structure and magnetic order, so another form may come lower under strain. Dipoles come from the stress less the perfect supercell's, averaged over the defect's own symmetry. Charged formation energies have Kumagai and Oba's correction, with r²SCAN's static permittivity and its slope in the strain. Their dipoles take the band edge's own slope, in place of the program's estimated offset.", "known_error": "Against measurements, and as a share of their mean size, HSE06 missed the volumes of 12 dopants in Si, Ge, GaAs and diamond by 20% on average, the pressure shifts of 16 levels in Si, Ge, GaAs and InP by 19%, and the traceless dipoles of 6 defects in Si and diamond by 26%, with every clear sign right. Most of those levels' shifts are largely the band's own. No other host was checked, and so no oxide or nitride.", "definitions": "Strain and stress are positive in tension. The conventional cell's a lies along x and its b in the plane of x and y, and tensors are listed as xx, yy, zz, yz, xz and xy. The elastic dipole is minus the formation energy's slope in the strain, with the atoms' chemical potentials fixed. The relaxation volume is that energy's slope in the pressure, where 1 Å³ is 6.24 meV/GPa. It's the crystal's change of volume at a fixed number of sites. An atom's listed neighbours are only its nearest, and may leave out bonds that are over about a tenth longer. A charged defect's values depend on where its electrons go, and have the Fermi level tied to the valence band's top unless they name the conduction band. Where a strain splits either edge, dipoles and slopes take its mean, while the series takes the highest valence state and the lowest conduction one. Germanium's gap and conduction edge are taken at L, as in the real crystal, though a method can put Γ lower. Under biaxial strain the crystal is a film on the named plane with a free face, and under uniaxial stress a bar along the named direction with free sides, both by linear elasticity. Slopes are for the printed orientation under each equivalent plane or direction. The series takes at each sign the one that lowers the energy most, as if the defect could turn. Each charge is oriented and turned by itself, so the difference of two charges' printed slopes needn't be a level's.", "notes": ["In this host relaxation volumes, and the slopes that follow from them, depend on the supercell's size. In r²SCAN a larger supercell changed 9 of 13 tested states' relaxation volumes in this host by 12 to 36%."], "host_crystal": {"space_group": "Fd-3m", "a_b_c_Å": {"HSE06": [5.686, 5.686, 5.686], "DD-r²SCAN": [5.667, 5.667, 5.667], "r²SCAN": [5.676, 5.676, 5.676]}, "volume_per_atom_Å3": {"HSE06": 22.98, "DD-r²SCAN": 22.75, "r²SCAN": 22.86}, "bulk_modulus_GPa": {"HSE06": 72, "DD-r²SCAN": 74, "r²SCAN": 72}, "elastic_constants_in_HSE06_GPa": {"C11": 128, "C12": 44, "C44": 68}, "band_gap_eV": {"HSE06": 0.74, "DD-r²SCAN": 0.67, "r²SCAN": 0.43}, "gap_under_pressure_meV_per_GPa": {"HSE06": 50.6, "DD-r²SCAN": 48.3, "r²SCAN": 46.5}, "dipole_to_add_per_unit_charge_for_the_conduction_band_in_HSE06_eV": [3.7, 3.7, 3.7, 0.0, 0.0, 0.0]}, "states": [{"charge": 0, "net_spin_μB": 2, "structure_in_HSE06": {"point_group_within_0.04_Å": "3m", "in_words": "One Cd has 4 Ge at 2.52 to 2.60 Å, and lies on a site of Ge, which in the perfect crystal has 4 neighbours at a mean 2.46 Å. The largest moments, in μB, are 0.19 on Cd, 0.18 on Ge, 0.18 on Ge and 0.18 on Ge.", "nearest_atoms_Å": ["Cd 0.00 0.00 0.00", "Ge -1.46 -1.45 1.45", "Ge 1.53 -1.44 -1.53", "Ge -1.44 1.53 -1.53", "Ge 1.53 1.53 1.44"]}, "Bader_charges_and_volumes_in_HSE06": "Cd +0.17 e and 24.4 Å³", "elastic_dipole_eV": {"HSE06": [5.1, 5.1, 5.1, -2.5, -2.5, 2.5], "DD-r²SCAN": [5.0, 5.0, 5.0, -2.5, -2.5, 2.5], "r²SCAN": [4.9, 4.9, 4.9, -2.5, -2.5, 2.5]}, "relaxation_volume_Å3": {"HSE06": 11.4, "DD-r²SCAN": 10.9, "r²SCAN": 10.9}, "slopes_of_the_formation_energy": {"meV_per_%_of_biaxial_strain": {"(0 0 1), (0 1 0), (1 0 0)": {"HSE06": -67, "DD-r²SCAN": -65, "r²SCAN": -63}}, "meV_per_%_of_strain_under_uniaxial_stress": {"[1 1 0], [1 0 -1], [0 1 -1]": {"HSE06": -58, "DD-r²SCAN": -58, "r²SCAN": -56}, "[1 -1 0], [0 1 1], [1 0 1]": {"HSE06": -7, "DD-r²SCAN": -6, "r²SCAN": -6}}}}, {"charge": -1, "net_spin_μB": 1, "structure_in_HSE06": {"point_group_within_0.04_Å": "3m", "in_words": "One Cd has 4 Ge at 2.53 to 2.63 Å, and lies on a site of Ge, which in the perfect crystal has 4 neighbours at a mean 2.46 Å. The largest moments, in μB, are 0.22 on Ge and 0.10 on Cd.", "nearest_atoms_Å": ["Cd 0.00 0.00 0.00", "Ge 1.52 -1.43 -1.43", "Ge -1.43 1.52 -1.43", "Ge -1.43 -1.43 1.52", "Ge 1.52 1.52 1.52"]}, "Bader_charges_and_volumes_in_HSE06": "Cd +0.17 e and 23.9 Å³", "elastic_dipole_eV": {"HSE06": [5.2, 5.2, 5.2, -2.4, -2.4, -2.4], "DD-r²SCAN": [5.1, 5.1, 5.1, -2.5, -2.5, -2.5], "r²SCAN": [5.0, 5.0, 5.0, -2.4, -2.4, -2.4]}, "relaxation_volume_Å3": {"HSE06": 11.6, "DD-r²SCAN": 11.1, "r²SCAN": 11.1}, "relaxation_volume_with_the_Fermi_level_at_the_conduction_band_Å3": {"HSE06": 3.5, "DD-r²SCAN": 3.4, "r²SCAN": 3.6}, "slopes_of_the_formation_energy": {"meV_per_%_of_biaxial_strain": {"(0 0 1), (0 1 0), (1 0 0)": {"HSE06": -68, "DD-r²SCAN": -67, "r²SCAN": -65}}, "meV_per_%_of_strain_under_uniaxial_stress": {"[1 1 0], [0 1 1], [1 0 1]": {"HSE06": -9, "DD-r²SCAN": -8, "r²SCAN": -7}, "[1 -1 0], [1 0 -1], [0 1 -1]": {"HSE06": -58, "DD-r²SCAN": -58, "r²SCAN": -57}}}}, {"charge": -2, "net_spin_μB": 0, "structure_in_HSE06": {"point_group_within_0.04_Å": "-43m", "in_words": "One Cd has 4 Ge at 2.52 Å, and lies on a site of Ge, which in the perfect crystal has 4 neighbours at a mean 2.46 Å.", "nearest_atoms_Å": ["Cd 0.00 0.00 0.00", "Ge 1.46 -1.46 -1.46", "Ge -1.46 1.46 -1.46", "Ge -1.46 -1.46 1.46", "Ge 1.46 1.46 1.46"]}, "Bader_charges_and_volumes_in_HSE06": "Cd +0.16 e and 23.4 Å³", "elastic_dipole_eV": {"HSE06": [5.9, 5.9, 5.9, 0.0, 0.0, 0.0], "DD-r²SCAN": [5.8, 5.8, 5.8, 0.0, 0.0, 0.0], "r²SCAN": [5.6, 5.6, 5.6, 0.0, 0.0, 0.0]}, "relaxation_volume_Å3": {"HSE06": 13.1, "DD-r²SCAN": 12.5, "r²SCAN": 12.5}, "relaxation_volume_with_the_Fermi_level_at_the_conduction_band_Å3": {"HSE06": -3.1, "DD-r²SCAN": -2.9, "r²SCAN": -2.4}, "slopes_of_the_formation_energy": {"meV_per_%_of_biaxial_strain": {"(0 0 1), (0 1 0), (1 0 0)": {"HSE06": -77, "DD-r²SCAN": -75, "r²SCAN": -73}}, "meV_per_%_of_strain_under_uniaxial_stress": {"[1 1 0], [1 -1 0], [1 0 -1], [0 1 1], [1 0 1], [0 1 -1]": {"HSE06": -38, "DD-r²SCAN": -37, "r²SCAN": -36}}}}], "levels": [{"transition": "(0/-1)", "notes": ["In r²SCAN it lies outside the gap."], "above_the_valence_band_eV": {"HSE06": 0.08, "DD-r²SCAN": 0.07, "r²SCAN": 0.0}, "growth_of_its_distance_from_the_valence_band_meV_per_GPa": {"HSE06": 2, "DD-r²SCAN": 2, "r²SCAN": 1}, "growth_of_its_distance_from_the_conduction_band_meV_per_GPa": {"HSE06": 49, "DD-r²SCAN": 47, "r²SCAN": 45}}, {"transition": "(-1/-2)", "above_the_valence_band_eV": {"HSE06": 0.26, "DD-r²SCAN": 0.24, "r²SCAN": 0.16}, "growth_of_its_distance_from_the_valence_band_meV_per_GPa": {"HSE06": 9, "DD-r²SCAN": 9, "r²SCAN": 9}, "growth_of_its_distance_from_the_conduction_band_meV_per_GPa": {"HSE06": 41, "DD-r²SCAN": 39, "r²SCAN": 38}}], "agreement_of_the_methods": "Each of the defect's volumes and slopes has 3 methods. Of the 15 that aren't close to zero, they agree on every sign, and their range is a median 6% of the largest size. They agree on the order of the charges' volumes.", "series_in_HSE06": {"hydrostatic_pressure": {"volume_change_%": [-1.5, 0.0, 1.5], "pressure_GPa": [1.13, 0.0, -1.04], "band_gap_eV": [0.796, 0.74, 0.686], "charge_0": {"change_in_formation_energy_meV": [77, 0, -77], "mean_distance_from_Cd_to_its_4_nearest_Ge_Å": [2.563, 2.577, 2.591]}, "charge_-1": {"change_in_formation_energy_meV": [79, 0, -79], "mean_distance_from_Cd_to_its_4_nearest_Ge_Å": [2.54, 2.552, 2.565]}, "charge_-2": {"change_in_formation_energy_meV": [88, 0, -88], "mean_distance_from_Cd_to_its_4_nearest_Ge_Å": [2.51, 2.523, 2.536]}, "(0/-1)_above_the_valence_band_eV": [0.082, 0.08, 0.078], "(-1/-2)_above_the_valence_band_eV": [0.267, 0.257, 0.248]}, "biaxial_strain_on_(0 0 1)_unless_another_is_named": {"strain_%": [-2.0, -1.0, 0.0, 1.0, 2.0], "stress_GPa": [-3.05, -1.47, 0.0, 1.36, 2.62], "volume_change_per_unit_strain": 1.3, "band_gap_eV": [0.715, 0.735, 0.74, 0.598, 0.45], "rise_of_the_valence_top_beyond_its_mean_slope_meV": [101, 48, 0, 91, 179], "what_spin–orbit_coupling_would_add_to_that_rise_meV": [1, 0, 0, -35, -54], "charge_0": {"change_in_formation_energy_meV": [-12, 17, 0, -98, -209], "mean_distance_from_Cd_to_its_4_nearest_Ge_Å": [2.547, 2.559, 2.577, 2.589, 2.599]}, "charge_-1": {"change_in_formation_energy_meV": [-42, -6, 0, -183, -397], "mean_distance_from_Cd_to_its_4_nearest_Ge_Å": [2.527, 2.538, 2.552, 2.558, 2.567]}, "charge_-2": {"change_in_formation_energy_meV": [-60, -22, 0, -261, -521], "mean_distance_from_Cd_to_its_4_nearest_Ge_Å": [2.503, 2.513, 2.523, 2.533, 2.544]}, "(0/-1)_above_the_valence_band_eV": [0.051, 0.057, 0.08, -0.005, -0.107], "notes": ["At +1% and +2%, (0/-1) lies in the valence band, so the charge 0 isn't stable in the gap there, though the supercell holds it."], "(-1/-2)_above_the_valence_band_eV": [0.239, 0.241, 0.257, 0.18, 0.133]}, "uniaxial_stress_along_[1 1 0]_unless_another_is_named": {"strain_%": [-1.0, 0.0, 1.0], "stress_GPa": [-1.42, 0.0, 1.35], "volume_change_per_unit_strain": 0.64, "band_gap_eV": [0.639, 0.74, 0.616], "rise_of_the_valence_top_beyond_its_mean_slope_meV": [68, 0, 44], "what_spin–orbit_coupling_would_add_to_that_rise_meV": [-27, 0, -12], "charge_0": {"direction": ["[1 -1 0]", null, "[1 1 0]"], "change_in_formation_energy_meV": [2, 0, -80], "mean_distance_from_Cd_to_its_4_nearest_Ge_Å": [2.571, 2.577, 2.583]}, "charge_-1": {"direction": ["[1 1 0]", null, "[1 -1 0]"], "change_in_formation_energy_meV": [-83, 0, -102], "mean_distance_from_Cd_to_its_4_nearest_Ge_Å": [2.543, 2.552, 2.558]}, "charge_-2": {"change_in_formation_energy_meV": [-100, 0, -126], "mean_distance_from_Cd_to_its_4_nearest_Ge_Å": [2.518, 2.523, 2.528]}, "(0/-1)_above_the_valence_band_eV": [-0.004, 0.08, 0.058], "notes": ["At -1%, (0/-1) lies in the valence band, so the charge 0 isn't stable in the gap there, though the supercell holds it."], "(-1/-2)_above_the_valence_band_eV": [0.24, 0.257, 0.233]}}, "run_times": ["HSE06 relaxation and search for lower states of the perfect supercell, in the DFT code (256 atoms): 84 s on one H200.", "HSE06 relaxation and search for lower states, in the DFT code, 4 runs (256 atoms): 91 to 176 s each on one H100.", "HSE06 relaxations and searches for lower states under strain of the perfect supercell, in the DFT code, 4 runs (256 atoms): 146 to 266 s each on one H200.", "HSE06 relaxations and searches for lower states under strain, in the DFT code, 3 runs (256 atoms): 651 to 906 s each on one H100.", "DD-r²SCAN relaxation and search for lower states of the perfect supercell, in the DFT code (256 atoms): 108 s on one H200.", "DD-r²SCAN relaxation and search for lower states, in the DFT code, 3 runs (256 atoms): 106 to 189 s each on one H100.", "r²SCAN relaxation and search for lower states of the perfect supercell, in the DFT code (256 atoms): 252 s on 32 vCPUs (AMD EPYC).", "r²SCAN relaxation and search for lower states, in the DFT code, 3 runs (256 atoms): 464 to 2,405 s each on 32 vCPUs (AMD EPYC 9755, Intel Xeon)."]}